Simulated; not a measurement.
{"title": "Diffusion of F through ZrSi₂, as an interstitial", "series": ["F in silicides, between the sites", "Light impurities in ZrSi₂, between the sites"], "method": "Plane-wave PAW DFT in VASP 6.6.1, in a neutral periodic cell of the ideal crystal, of fixed size, with no spin–orbit coupling. The supercells have no spin, though PBEsol tested the guest's main structures for a moment. The learned potentials PET-MAD-S 1.6 and PET-OMat-S 1.0 proposed structures and shaped the optimiser's steps, and give none of the values. r²SCAN relaxed them with quicker settings: a coarse 2×2×2 k-mesh, a smearing of 0.2 eV, a cutoff of 400 eV, and softer PAW datasets, some with fewer semicore shells. Those also gave the guest's force constants, by central differences with the host held still. Its final energies are single points at 500 eV, with the recommended or harder datasets, on a 4×4×4 mesh in the coarse mesh's density (Harris's energy), extrapolated from a smearing of 0.1 eV to none. For those each structure was given any symmetry that it had within 0.1 Å, and stretched to those datasets' lattice, which was relaxed at 800 eV. r²SCAN+rVV10, PBEsol and RPBE gave single points at those structures on the coarse mesh, stretched to each one's own lattice (for r²SCAN+rVV10 only to first order, by the pressure), and take r²SCAN's correction for the mesh and its force constants. Each relaxed its own gases and elements.", "search": "Between them the potentials found 39 forms and tried 162 paths. r²SCAN's runs on those that could matter numbered 46 for single points, 2 for relaxations and 5 for searches for saddles. Each new saddle that converged was followed down to its ends. Twenty random cases were searched again, harder and from another seed but with the same potentials. They gave no path that was over 0.02 eV (1%) lower. The guest may push out a host atom that stays near, but the crystal has no other defect. In a real film, grain boundaries are often much faster than the lattice.", "definitions": "A migration barrier is the highest saddle of the lowest path found on which the guest can travel without end in those directions, over its lowest form. Directions are on the conventional cell's three axes. The diffusivity is a lone interstitial's, from harmonic transition-state theory for each hop found, summed over the crystal's network of them. It counts only the guest's own vibrations, and leaves out the host's, tunnelling, recrossing, expansion, melting and changes of phase. The theory fails where a barrier is under a few kT, and an error of 0.1 eV is 0.75 decades at 400 °C. The activation energy and D₀ are those of the tangent to ln D against 1/kT. The permeability is the interstitials' steady flux times a film's thickness, with 1 bar of each named gas on one side and no guest on the other. It assumes a dilute solution, surfaces in equilibrium with the gases, and that no compound of the guest forms, so under a reactive gas it's only a coefficient, to be scaled down to the guest's real activity. A relaxation volume is the defect's swelling of the crystal at a fixed shape: the rise in the cell's pressure times its volume, over the bulk modulus for an even scaling of the perfect crystal. A free crystal's can differ much where the crystal is anisotropic or its atoms shift under pressure, and a small one even in sign. The strain energy is roughly what the even swelling would release, and hasn't been taken off.", "known_errors": "We found no sound measurement for this sort of guest and host, so these values are unchecked. In tests, a still finer mesh moved barriers by up to 0.04 eV (3%) in eight cases, harder datasets at 600 eV by up to 0.01 eV (1%) in six, and a self-consistent density by as much in five. The fine mesh's own correction can be 0.2 eV (about 10%), so the path that the coarse one chose may not be quite the lowest. The cell's size wasn't tested. Relaxation volumes come from the coarse mesh, and were up to 12% off for five interstitials, and probably about 20% for copper's vacancy, though one doubtful test gave 50%. A hop that seemed to lie well under the highest had only one single point, which can miss its top.", "host": {"name": "ZrSi₂", "structure": "ZrSi₂ type (C49)", "space_group": "Cmcm (63)", "r²SCAN lattice constants, Å": [3.688, 14.867, 3.666], "r²SCAN bulk modulus, under a uniform stretch with no relaxation, GPa": 136, "supercell": "120 sites, about 14 Å or more from their images", "formation energy, eV per atom": {"r²SCAN": -0.66, "r²SCAN+rVV10": -0.68, "PBEsol": -0.76, "RPBE": -0.63}, "r²SCAN mean Bader charges, e": {"Zr": 1.41, "Si": -0.71}}, "traps": "In r²SCAN, the Si vacancy binds this guest by 1.90 eV. In r²SCAN, the Zr vacancy binds this guest by 1.24 eV. That vacancy isn't a plain one: with the guest a host atom leaves its site. With vacancies in equilibrium, r²SCAN has at most about 10^-8 of the guests as interstitials at 400 °C. So a measured diffusivity would be that much lower, unless the guest moves faster with vacancies, which wasn't calculated. Such traps lower the effective diffusivity, but not the steady permeation by interstitials.", "values": {"migration barrier within the (0 1 0) plane, eV": {"static": {"r²SCAN": 0.63, "r²SCAN+rVV10": 0.63, "PBEsol": 0.41, "RPBE": 0.49}, "with zero-point energies": {"r²SCAN": 0.6, "r²SCAN+rVV10": 0.6, "PBEsol": 0.38, "RPBE": 0.46}}, "migration barrier in all three dimensions, eV": {"static": {"r²SCAN": 1.48, "r²SCAN+rVV10": 1.47, "PBEsol": 1.24, "RPBE": 1.29}, "with zero-point energies": {"r²SCAN": 1.47, "r²SCAN+rVV10": 1.45, "PBEsol": 1.22, "RPBE": 1.27}}, "agreement": "r²SCAN, r²SCAN+rVV10, PBEsol and RPBE put the lowest static barrier from 0.41 to 0.63 eV, a spread of 35% of r²SCAN's value. Only r²SCAN is at its own minimum and saddle, which may explain part of that.", "diffusivity in the fastest direction": {"direction, in r²SCAN at 400 °C": "along [1 0 0]", "log₁₀ D, with D in m²/s": {"100 °C": {"r²SCAN": -14.5, "r²SCAN+rVV10": -14.4, "PBEsol": -11.5, "RPBE": -12.5}, "400 °C": {"r²SCAN": -10.7, "r²SCAN+rVV10": -10.7, "PBEsol": -9.1, "RPBE": -9.6}, "800 °C": {"r²SCAN": -9.0, "r²SCAN+rVV10": -8.9, "PBEsol": -7.9, "RPBE": -8.3}}, "activation energy at 400 °C, eV": {"r²SCAN": 0.63, "r²SCAN+rVV10": 0.62, "PBEsol": 0.41, "RPBE": 0.48}, "log₁₀ D₀ at 400 °C, with D₀ in m²/s": {"r²SCAN": -6.0, "r²SCAN+rVV10": -6.0, "PBEsol": -6.0, "RPBE": -6.0}}, "diffusivity in the slowest direction": {"direction, in r²SCAN at 400 °C": "along [0 1 0]", "log₁₀ D, with D in m²/s": {"100 °C": {"r²SCAN": -25.7, "r²SCAN+rVV10": -25.5, "PBEsol": -22.4, "RPBE": -23.1}, "400 °C": {"r²SCAN": -16.8, "r²SCAN+rVV10": -16.7, "PBEsol": -14.9, "RPBE": -15.3}, "800 °C": {"r²SCAN": -12.7, "r²SCAN+rVV10": -12.6, "PBEsol": -11.5, "RPBE": -11.8}}, "activation energy at 400 °C, eV": {"r²SCAN": 1.48, "r²SCAN+rVV10": 1.47, "PBEsol": 1.23, "RPBE": 1.29}, "log₁₀ D₀ at 400 °C, with D₀ in m²/s": {"r²SCAN": -5.7, "r²SCAN+rVV10": -5.7, "PBEsol": -5.7, "RPBE": -5.7}}, "log₁₀ of the permeability in the fastest direction, in atoms m⁻¹ s⁻¹": {"under F₂": {"100 °C": {"r²SCAN": 21.9, "r²SCAN+rVV10": 22.5, "PBEsol": 18.5, "RPBE": 15.3}, "400 °C": {"r²SCAN": 20.3, "r²SCAN+rVV10": 20.6, "PBEsol": 18.4, "RPBE": 16.6}, "800 °C": {"r²SCAN": 19.6, "r²SCAN+rVV10": 19.8, "PBEsol": 18.4, "RPBE": 17.3}}, "under HF and H₂": {"100 °C": {"r²SCAN": -15.5, "r²SCAN+rVV10": -14.8, "PBEsol": -18.6, "RPBE": -20.4}, "400 °C": {"r²SCAN": -0.6, "r²SCAN+rVV10": -0.2, "PBEsol": -2.3, "RPBE": -3.3}, "800 °C": {"r²SCAN": 6.4, "r²SCAN+rVV10": 6.6, "PBEsol": 5.3, "RPBE": 4.7}}}}, "the lowest form, in r²SCAN": {"form": "The guest lies 1.14 Å from the nearest site, which is one of Si.", "guest's nearest atoms' distances, Å": {"Si": [1.71], "Zr": [2.18]}, "guest's Bader charge, e": -0.96, "guest's Bader volume, Å³": 9.4, "quanta of the guest's vibrations, meV": [26, 43, 68], "relaxation volume, Å³": 13.9, "strain energy of the fixed cell, eV": 0.04, "atoms around the guest (x y z from it, Å)": "Si 0.60 -1.60 0.00; Zr -1.91 1.06 0.00; Zr 2.06 1.01 0.00; Si 0.09 1.91 -1.85; Si 0.09 1.91 1.85; Si -1.83 -1.18 -1.89; Si -1.83 -1.18 1.89; Si 2.03 -1.17 -1.89; Si 2.03 -1.17 1.89; Si 0.09 3.35 0.00"}, "the highest saddle for travel within the (0 1 0) plane, in r²SCAN": {"on a hop in which": "the guest moves 2.45 Å", "form": "The guest lies 1.21 Å from the nearest site, which is one of Si.", "guest's nearest atoms' distances, Å": {"Si": [1.76, 1.94], "Zr": [2.22]}, "guest's Bader charge, e": -1.02, "guest's Bader volume, Å³": 9.6, "quanta of the guest's vibrations across the path, meV": [26, 52], "relaxation volume, Å³": 13.0, "strain energy of the fixed cell, eV": 0.04, "atoms around the guest (x y z from it, Å)": "Si 1.39 -0.72 0.81; Si -1.20 -0.56 -1.41; Zr -1.10 1.77 0.77; Si -1.03 -0.49 2.60; Si 0.84 2.49 -1.11; Si -2.84 -0.46 0.70; Si 2.74 -0.51 -1.16; Zr 0.90 -2.70 -1.16; Si 0.84 -0.49 -2.94; Zr 2.78 1.66 0.74"}, "the highest saddle for travel in all three dimensions, in r²SCAN": {"on a hop in which": "the guest moves 1.14 Å", "form": "The guest lies 1.45 Å from the nearest site, which is one of Si.", "guest's nearest atoms' distances, Å": {"Si": [1.79, 2.26], "Zr": [2.18, 2.18]}, "guest's Bader charge, e": -0.99, "guest's Bader volume, Å³": 8.8, "quanta of the guest's vibrations across the path, meV": [46, 55], "relaxation volume, Å³": 14.7, "strain energy of the fixed cell, eV": 0.05, "atoms around the guest (x y z from it, Å)": "Si -1.23 1.06 -0.75; Zr 0.80 1.58 1.27; Zr 0.72 -1.94 -0.69; Si -1.23 -1.42 1.26; Si 2.58 0.66 -0.68; Si -1.14 -0.83 -2.46; Si 2.55 -0.92 1.15; Zr 0.71 1.48 -2.58; Si -1.11 0.46 2.90"}, "path": {"about": "These hops can be repeated without end, with any steps between forms that differ by under 0.35 Å, which are taken to have no barrier and aren't listed. Energies here are r²SCAN's with the quicker settings, which can be 0.1 eV or more off, over form A, which is the lowest. A form with no energy wasn't fully relaxed in DFT, and its shape may be a learned potential's.", "forms": {"A": {"energy, eV": 0.0, "form": "The guest lies 1.14 Å from the nearest site, which is one of Si.", "guest's nearest atoms' distances, Å": {"Si": [1.71], "Zr": [2.18]}}, "B": {"energy, eV": 0.23, "form": "The guest lies 1.12 Å from the nearest site, which is one of Si.", "guest's nearest atoms' distances, Å": {"Si": [1.7], "Zr": [2.18]}}}, "hops": [{"from": "A", "to": "B", "in which": "the guest moves 2.45 Å", "top, eV": 0.66}, {"from": "B", "to": "B", "in which": "an atom of Si moves 1.04 Å", "top, eV": 0.35}, {"from": "B", "to": "A", "in which": "the guest moves 2.45 Å", "top, eV": 0.66}]}, "run_times": ["a perfect crystal, relaxed in r²SCAN in VASP, 4 runs (2 to 6 atoms): 74 to 1,151 s each on 32 vCPUs (AMD EPYC, Intel Xeon).", "a perfect crystal, relaxed in PBEsol in VASP, 3 runs (2 to 6 atoms): 35 to 1,003 s each on 32 vCPUs (AMD EPYC).", "a perfect crystal, relaxed in RPBE in VASP, 3 runs (2 to 6 atoms): 33 to 723 s each on 32 vCPUs (AMD EPYC, Intel Xeon).", "a perfect crystal, relaxed in r²SCAN+rVV10 in VASP, 3 runs (2 to 6 atoms): 77 to 1,486 s each on 32 vCPUs (AMD EPYC).", "a reference gas, relaxed in r²SCAN in VASP, with its vibrations, 3 runs (2 atoms): 197 to 355 s each on 16 vCPUs (AMD EPYC, Intel Xeon).", "a reference gas, relaxed in PBEsol in VASP, with its vibrations, 3 runs (2 atoms): 142 to 195 s each on 16 vCPUs (AMD EPYC, Intel Xeon).", "a reference gas, relaxed in RPBE in VASP, with its vibrations, 3 runs (2 atoms): 90 to 153 s each on 16 vCPUs (AMD EPYC).", "a reference gas, relaxed in r²SCAN+rVV10 in VASP, with its vibrations, 3 runs (2 atoms): 550 to 829 s each on 16 vCPUs (AMD EPYC).", "single points in r²SCAN and r²SCAN+rVV10 in VASP, with Bader charges by critic2, and r²SCAN's levels on the fine mesh, 5 runs (120 to 121 atoms): 3,557 to 10,624 s each on 32 vCPUs (AMD EPYC, Intel Xeon).", "a PBEsol single point in VASP, on the coarse mesh, 5 runs (120 to 121 atoms): 713 to 820 s each on 16 vCPUs (AMD EPYC, Intel Xeon).", "a RPBE single point in VASP, on the coarse mesh, 5 runs (120 to 121 atoms): 658 to 1,136 s each on 16 vCPUs (AMD EPYC, Intel Xeon).", "a search for forms and paths with the learned potential PET-MAD-S 1.6, which only proposes structures (121 atoms): 2,601 s on 8 vCPUs (AMD EPYC).", "a search for forms and paths with the learned potential PET-OMat-S 1.0, which only proposes structures (121 atoms): 761 s on 8 vCPUs (Intel Xeon).", "the choice of the next runs, with any further paths from the learned potential PET-MAD-S 1.6, 5 runs: 2 to 4 s each on 4 vCPUs (AMD EPYC, Intel Xeon).", "a r²SCAN single point in VASP, to screen a proposed structure, 46 runs (121 atoms): 585 to 1,889 s each on 16 vCPUs (AMD EPYC, Intel Xeon).", "a r²SCAN relaxation in VASP, with the guest's force constants, 2 runs (121 atoms): 3,886 to 4,774 s each on 32 vCPUs (AMD EPYC).", "a r²SCAN search for a saddle in VASP, with the guest's force constants and a descent to its ends, 4 runs (121 atoms): 4,084 to 8,245 s each on 32 vCPUs (AMD EPYC, Intel Xeon).", "a r²SCAN search for a saddle in VASP, from an elastic band, with the guest's force constants and a descent to its ends (121 atoms): 39,935 s on 32 vCPUs (AMD EPYC).", "PBEsol single points in VASP, with and without spin, 2 runs (121 atoms): 1,634 to 2,714 s each on 16 vCPUs (AMD EPYC)."]}